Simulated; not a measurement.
{"formula": "CaAu2In5", "space_group": "Immm", "property": "plasma frequency and Fermi velocity", "method": {"name": "r²SCAN", "program": "The DFT code and BoltzTraP2 26.3.1", "known_error": "In our tests on 28 metals, its plasma frequencies missed the measured ones by 13% in the median and were mostly too high, most of all in the magnets Fe and FeSn, at 1.7 and 2.6 times the measured."}, "notes": ["BoltzTraP2 interpolated the bands from 524 irreducible k-points. The sums over the Fermi surface are at 300 K, without spin–orbit coupling. The plasma frequency is Drude's, unscreened. All electrons are taken to have one mean free path λ, which isn't calculated. Correlations that make electrons heavier are left out."], "values": {"plasma_frequency_eV": 4.97, "rms_fermi_velocity_1e5_m_per_s": 8.65, "resistivity_times_mean_free_path_1e-16_ohm_m2": 18.1, "lowest_plasma_frequency_eV": 4.37, "highest_plasma_frequency_eV": 5.73, "resistivity_times_mean_free_path_along_best_axis_1e-16_ohm_m2": 13.7, "resistivity_times_mean_free_path_along_worst_axis_1e-16_ohm_m2": 23.9}, "structure": {"cell": {"a": 4.34, "b": 8.382, "c": 10.566}, "sites": [["Ca", "2a", 0, 0, 0], ["Au", "4j", 0.5, 0, 0.2276], ["In", "2d", 0.5, 0, 0.5], ["In", "8l", 0, 0.19, 0.3519]], "relaxed_in": "r²SCAN", "starting_structure": "a guess, made by putting other elements into a known structure and scaling its cell"}, "ground_state": {"method": "r²SCAN", "program": "dft", "energy_above_hull_meV_per_atom": 70, "magnetic_order": "none"}, "notes_on_the_results": {"notes": ["The plasma frequency is 5.73 eV along a, 4.71 along b and 4.37 along c, with a root mean square of 4.97. On their own k-mesh, these sums have 0.30 states per eV and atom at the Fermi level.", "The resistivity times λ is 13.7 × 10⁻¹⁶ Ω m² along a, 19.5 along b and 23.9 along c, with a harmonic mean of 18.1."]}, "run_times": {"this_property": ["r²SCAN single point with band energies (8 atoms, 288 k-points, bands at 78 k-points): 23 s on 4 vCPUs (AMD EPYC).", "r²SCAN single point with band energies, 4 runs (8 atoms, 288 k-points): from 13 s (bands at 192 k-points) to 20 s (bands at 320 k-points) on 16 vCPUs (AMD EPYC), summing to 69 s.", "BoltzTraP2, band interpolation and Boltzmann transport, 3 runs (8 atoms, 5 bands): from 7 s (78 irreducible k-points) to 8 s (524 irreducible k-points) on 4 vCPUs (Intel Xeon), summing to 23 s.", "Together these used 21 vCPU-minutes."]}}